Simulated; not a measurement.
{"material": "F-43m InSb(110) on P-4m2 AlInP₂(112) [zincblende (110)]", "family": "junctions of semiconductors and insulators", "design": {"substrate": "AlInP2", "film": "InSb", "fit": 1}, "method": "One abrupt interface between two stoichiometric slabs in vacuum, at 0 K, with the film strained to the substrate. Indices are on the axes of each space group's standard setting. Each crystal was relaxed beforehand in r²SCAN+rVV10 in VASP. The learned potential PET-MAD ranked its faces and endings, and with D3 chose the arrangement, and but for magnetic metals and some other magnets set the film's thinning and inner displacements and each slab's far face, which DFT holds as they are. r²SCAN+rVV10 in our DFT code (PAW, 480 eV, dipole correction) relaxed up to 6 Å on each side of the interface, and the same atoms of each slab alone, for up to three pairs of endings. The values are those of the pair with the highest work of separation less the cost of its two cuts, which is the potential's less what the bare slabs gain in DFT. Band edges are those of the unstrained bulk crystals in HSE06, plus any spin–orbit shift from r²SCAN in VASP, lined up by the atoms' potentials in each slab's middle, and followed to the interface along any field there.", "check_against_measurements": {"summary": "The valence offsets were compared with published measurements on 103 pairs, whatever face was measured, and the conduction offsets on 40, many of them derived from measured gaps. They were 0.91 and 0.93 eV off (root mean square). Half of the valence offsets were within 0.38 eV, but 19 missed by over 1 eV, and the worst by 3.9 eV. Sorted afterwards, those with a face that is said to be made neutral by a partly filled plane, or with a warning of a field, did no better than predicting no change, and those with a gap of over 6 eV were about 1.2 eV off. The work and the dipole are unchecked. About a fifth of the library was added after this comparison: most of its magnets, ordered alloys and semimetals, every crystal of over 24 atoms, and those with Pr, Nd or a noble gas.", "properties": {"valence offset": {"bar": "missed, with a mean error in a change of 0.92 eV, against a bar of 0.35 and 1.76 for predicting no change", "least_change_taken_as_resolved": "0.95 eV"}, "conduction offset": {"bar": "missed, with a mean error in a change of 0.70 eV, against a bar of 0.35 and 1.42 for predicting no change", "least_change_taken_as_resolved": "0.95 eV"}}}, "known_limit": "Our DFT code often warns that a k-mesh, which is shifted off Γ, lacks the crystal's symmetry. For 107 bulk crystals with that warning, the HSE06 gaps were within 0.1 eV of VASP's. Its effect on the slabs is untested.", "warnings": ["AlInP₂ is a small ordered cell, which stands for a crystal whose mixed atoms are usually disordered. Its gap and band edges may differ from a random one's by a few tenths of an eV.", "Nothing tests how far the two crystals would react in time, or whether this interface could be grown. Other faces, endings or oxygen contents can give very different values."], "caution": "Some of these results are doubtful; see the notes after them.", "substrate": {"formula": "AlInP2", "space_group": "P-4m2", "lattice_lengths_A": [4.0, 4.0, 5.688], "face": "(112)", "cells_in_the_ending": 1, "outer_planes_before_relaxing": "AlInP₂, AlInP₂ at 2.1 Å", "on_the_relaxed_bare_face": "each element's outermost atom lies at a depth of 0.0 Å for P, 0.7 Å for In and 0.7 Å for Al", "hse06_gap_eV": 2.19, "r2scan_rvv10_gap_without_spin_orbit_coupling_eV": 1.84, "spin_orbit_coupling_included": true, "bare_ionisation_energy_eV": 5.84, "bare_electron_affinity_eV": 3.65}, "film": {"formula": "InSb", "space_group": "F-43m", "lattice_lengths_A": [6.528, 6.528, 6.528], "face": "(110)", "cells_in_the_ending": 1, "outer_planes_before_relaxing": "InSb, InSb at 2.3 Å", "on_the_relaxed_bare_face": "each element's outermost atom lies at a depth of 0.0 Å for Sb and 0.8 Å for In", "note": "The lattice lengths are the unstrained crystal's, and the bare levels the strained film's.", "hse06_gap_eV": 0.09, "r2scan_rvv10_gap_without_spin_orbit_coupling_eV": 0.09, "spin_orbit_coupling_included": true, "bare_ionisation_energy_eV": 4.59, "bare_electron_affinity_eV": 4.5}, "fit": "3 cells of InSb(110) on 2 of AlInP₂(112), with [1-1-2] along [11-1], in 90.7 Å² and 132 atoms; the film is strained by +0.3% and +0.1% in the plane and +0.0% along its normal", "values": {"valence_offset_eV": 0.98, "conduction_offset_eV": -1.12, "work_of_separation_J_per_m2": 0.72, "shortest_distance_across_A": 2.56, "interface_dipole_eV": -0.27, "alignment": "straddling (type I), with the lower conduction edge in InSb and the higher valence edge in InSb"}, "standard_errors": {}, "definitions": {"valence_offset_eV": "The film's valence edge less the substrate's.", "conduction_offset_eV": "The film's conduction edge less the substrate's.", "work_of_separation_J_per_m2": "The energy to part the interface into two relaxed slabs, with the film still strained.", "shortest_distance_across_A": "The shortest distance between an atom of the substrate and one of the film.", "interface_dipole_eV": "How far joining raises the film's levels against the substrate's, from where a common vacuum level puts them."}, "search": ["the learned potential PET-MAD, with D3's dispersion, relaxed 32 placings, and has a work of separation of 0.71 J/m² for this one", "AlInP₂ ends, before relaxing and in one cell of its face, in AlInP₂, AlInP₂ at 2.1 Å", "InSb ends, before relaxing and in one cell of its face, in InSb, InSb at 2.3 Å", "AlInP₂'s indices are on its ordered cell's axes, and its (112) is the (110) face of its parent zincblende"], "other_endings": [], "bonding": "shortest distance across 2.56 Å (Sb–P, the film's atom first); contacts within 1.17 times their covalent radii and 0.7 Å of both atoms' shortest: Sb–P 1.1 per nm² at 2.56 Å, In–P 2.2 per nm² at 2.58–2.77 Å, Sb–Al 1.1 per nm² at 2.72 Å, In–In 1.1 per nm² at 2.77 Å, Sb–In 1.1 per nm² at 2.82 Å", "structure": {"cell_A": [[0.0, 8.022, 0.0], [-11.313, 0.0, 0.0], [0.0, 0.0, 53.76]], "symbols": "P In Al P P In Al P P In Al P P In Al P P In Al P P In Al P P In Al P P In Al P P In Al P P In Al P P In Al P P In Al P P In Al P P In Al P P In Al P P In Al P P In Al P P In Al P In Sb In Sb In Sb In Sb In Sb In Sb In Sb In Sb In Sb In Sb In Sb In Sb In Sb In Sb In Sb In Sb In Sb In Sb In Sb In Sb In Sb In Sb In Sb In Sb In Sb In Sb In Sb In Sb In Sb In Sb", "substrate_atoms": 72, "positions_from_the_learned_potential_A": [[-1.48, 5.84, 7.07], [-6.05, 7.99, 7.74], [-0.42, 3.91, 7.79], [-1.68, 2.04, 7.23], [-4.26, 3.85, 9.27], [-2.83, 5.94, 9.24], [-2.84, 1.95, 9.29], [-4.23, 0.02, 9.46], [-1.43, 1.86, 11.24], [-5.68, 3.96, 11.38], [-5.67, 7.96, 11.38], [-1.46, 6.05, 11.41], [-4.24, 7.88, 13.27], [-2.83, 1.95, 13.36], [-2.83, 5.96, 13.36], [-4.24, 4.05, 13.45], [-1.41, 5.88, 15.27], [-5.66, 7.98, 15.36], [-5.66, 3.97, 15.36], [-1.41, 2.05, 15.45], [-4.24, 3.89, 17.28], [-2.83, 5.98, 17.37], [-2.83, 1.97, 17.37], [-4.24, 0.06, 17.46], [-1.49, 1.86, 19.32], [-5.64, 3.97, 19.33], [-5.65, 7.99, 19.39], [-1.39, 6.08, 19.47], [-4.3, 7.86, 21.39], [-2.85, 1.9, 21.5], [-2.75, 6.07, 21.42], [-4.08, 4.11, 21.37], [-1.41, 5.95, 23.41], [-5.84, 7.81, 23.46], [-5.98, 4.09, 22.65], [-1.26, 1.99, 23.48], [-7.13, 5.84, 7.07], [-0.39, 7.99, 7.74], [-6.08, 3.91, 7.79], [-7.33, 2.04, 7.23], [-9.92, 3.85, 9.27], [-8.49, 5.94, 9.24], [-8.5, 1.95, 9.29], [-9.89, 0.02, 9.46], [-7.09, 1.86, 11.24], [-0.03, 3.96, 11.38], [-0.02, 7.96, 11.38], [-7.11, 6.05, 11.41], [-9.9, 7.88, 13.27], [-8.48, 1.95, 13.36], [-8.48, 5.96, 13.36], [-9.9, 4.05, 13.45], [-7.07, 5.88, 15.27], [-0.0, 7.98, 15.36], [-0.0, 3.97, 15.36], [-7.07, 2.05, 15.45], [-9.9, 3.89, 17.28], [-8.48, 5.98, 17.37], [-8.48, 1.97, 17.37], [-9.9, 0.06, 17.46], [-7.08, 1.89, 19.32], [-0.05, 3.93, 19.35], [-0.02, 8.02, 19.35], [-7.04, 6.06, 19.41], [-9.87, 7.91, 21.19], [-8.47, 1.99, 21.47], [-8.59, 5.94, 21.21], [-9.99, 4.03, 21.46], [-7.41, 5.81, 23.17], [-10.97, 7.88, 23.45], [-0.02, 4.03, 23.45], [-6.88, 2.14, 23.52], [-10.6, 5.6, 45.88], [-1.97, 5.37, 46.69], [-10.31, 1.15, 44.2], [-9.37, 3.82, 44.11], [-10.34, 5.2, 41.83], [-1.85, 5.2, 41.83], [-10.34, 1.19, 39.53], [-9.39, 3.87, 39.53], [-10.34, 5.2, 37.22], [-1.85, 5.2, 37.22], [-10.34, 1.19, 34.91], [-9.39, 3.87, 34.91], [-10.34, 5.2, 32.6], [-1.85, 5.2, 32.6], [-10.34, 1.19, 30.3], [-9.39, 3.87, 30.3], [-10.36, 5.17, 28.04], [-1.83, 5.24, 28.01], [-10.18, 0.95, 25.88], [-9.81, 3.76, 25.68], [-6.83, 0.25, 45.88], [-9.51, 0.02, 46.69], [-6.54, 3.82, 44.2], [-5.6, 6.5, 44.11], [-6.57, 7.88, 41.83], [-9.39, 7.88, 41.83], [-6.57, 3.87, 39.53], [-5.62, 6.54, 39.53], [-6.57, 7.88, 37.22], [-9.39, 7.88, 37.22], [-6.57, 3.87, 34.91], [-5.62, 6.54, 34.91], [-6.57, 7.88, 32.6], [-9.39, 7.88, 32.6], [-6.57, 3.87, 30.3], [-5.62, 6.54, 30.3], [-6.41, 7.94, 28.0], [-9.23, 7.74, 28.15], [-7.04, 4.02, 25.55], [-5.33, 6.45, 25.86], [-3.06, 2.92, 45.88], [-5.74, 2.7, 46.69], [-2.77, 6.5, 44.2], [-1.83, 1.15, 44.11], [-2.79, 2.53, 41.83], [-5.62, 2.53, 41.83], [-2.79, 6.54, 39.53], [-1.85, 1.19, 39.53], [-2.79, 2.53, 37.22], [-5.62, 2.53, 37.22], [-2.79, 6.54, 34.91], [-1.85, 1.19, 34.91], [-2.79, 2.53, 32.6], [-5.62, 2.53, 32.6], [-2.79, 6.54, 30.3], [-1.85, 1.19, 30.3], [-2.96, 2.66, 28.05], [-5.78, 2.64, 27.85], [-2.55, 6.59, 25.65], [-1.74, 1.28, 25.89]], "relaxed_positions_A": [[-1.48, 5.84, 7.07], [-6.05, 7.99, 7.74], [-0.42, 3.91, 7.79], [-1.68, 2.04, 7.23], [-4.26, 3.85, 9.27], [-2.83, 5.94, 9.24], [-2.84, 1.95, 9.29], [-4.23, 0.02, 9.46], [-1.43, 1.86, 11.24], [-5.68, 3.96, 11.38], [-5.67, 7.96, 11.38], [-1.46, 6.05, 11.41], [-4.24, 7.88, 13.27], [-2.83, 1.95, 13.36], [-2.83, 5.96, 13.36], [-4.24, 4.05, 13.45], [-1.41, 5.88, 15.27], [-5.66, 7.98, 15.36], [-5.66, 3.97, 15.36], [-1.41, 2.05, 15.45], [-4.24, 3.89, 17.28], [-2.83, 5.98, 17.37], [-2.83, 1.97, 17.37], [-4.24, 0.06, 17.46], [-1.49, 1.86, 19.33], [-5.64, 3.96, 19.33], [-5.65, 8.0, 19.4], [-1.38, 6.09, 19.46], [-4.3, 7.87, 21.39], [-2.85, 1.89, 21.5], [-2.74, 6.08, 21.42], [-4.06, 4.11, 21.36], [-1.41, 5.96, 23.42], [-5.83, 7.82, 23.46], [-5.95, 4.09, 22.64], [-1.27, 1.99, 23.49], [-7.13, 5.84, 7.07], [-0.39, 7.99, 7.74], [-6.08, 3.91, 7.79], [-7.33, 2.04, 7.23], [-9.92, 3.85, 9.27], [-8.49, 5.94, 9.24], [-8.5, 1.95, 9.29], [-9.89, 0.02, 9.46], [-7.09, 1.86, 11.24], [-0.03, 3.96, 11.38], [-0.02, 7.96, 11.38], [-7.11, 6.05, 11.41], [-9.9, 7.88, 13.27], [-8.48, 1.95, 13.36], [-8.48, 5.96, 13.36], [-9.9, 4.05, 13.45], [-7.07, 5.88, 15.27], [0.0, 7.98, 15.36], [0.0, 3.97, 15.36], [-7.07, 2.05, 15.45], [-9.9, 3.89, 17.28], [-8.48, 5.98, 17.37], [-8.48, 1.97, 17.37], [-9.9, 0.06, 17.46], [-7.08, 1.89, 19.33], [-0.05, 3.93, 19.36], [-0.01, 8.02, 19.35], [-7.05, 6.06, 19.42], [-9.86, 7.91, 21.2], [-8.47, 2.0, 21.49], [-8.58, 5.93, 21.22], [-9.99, 4.03, 21.47], [-7.38, 5.8, 23.18], [-10.99, 7.89, 23.45], [-0.02, 4.03, 23.46], [-6.86, 2.15, 23.54], [-10.61, 5.6, 45.91], [-1.98, 5.38, 46.72], [-10.32, 1.16, 44.22], [-9.38, 3.83, 44.14], [-10.35, 5.21, 41.86], [-1.86, 5.21, 41.86], [-10.35, 1.2, 39.55], [-9.4, 3.87, 39.55], [-10.35, 5.21, 37.25], [-1.86, 5.21, 37.25], [-10.35, 1.2, 34.94], [-9.4, 3.87, 34.94], [-10.35, 5.21, 32.63], [-1.86, 5.21, 32.63], [-10.35, 1.2, 30.32], [-9.4, 3.87, 30.32], [-10.36, 5.17, 28.06], [-1.83, 5.25, 28.05], [-10.19, 0.93, 25.88], [-9.83, 3.75, 25.71], [-6.84, 0.26, 45.91], [-9.52, 0.03, 46.72], [-6.55, 3.83, 44.22], [-5.61, 6.51, 44.14], [-6.58, 7.88, 41.86], [-9.4, 7.88, 41.86], [-6.58, 3.87, 39.55], [-5.63, 6.55, 39.55], [-6.58, 7.88, 37.25], [-9.4, 7.88, 37.25], [-6.58, 3.87, 34.94], [-5.63, 6.55, 34.94], [-6.58, 7.88, 32.63], [-9.4, 7.88, 32.63], [-6.58, 3.87, 30.32], [-5.63, 6.55, 30.32], [-6.41, 7.96, 28.04], [-9.24, 7.75, 28.17], [-7.07, 4.07, 25.52], [-5.34, 6.46, 25.89], [-3.07, 2.93, 45.91], [-5.75, 2.7, 46.72], [-2.78, 6.5, 44.22], [-1.84, 1.16, 44.14], [-2.8, 2.54, 41.86], [-5.63, 2.54, 41.86], [-2.8, 6.55, 39.55], [-1.86, 1.2, 39.55], [-2.8, 2.54, 37.25], [-5.63, 2.54, 37.25], [-2.8, 6.55, 34.94], [-1.86, 1.2, 34.94], [-2.8, 2.54, 32.63], [-5.63, 2.54, 32.63], [-2.8, 6.55, 30.32], [-1.86, 1.2, 30.32], [-2.97, 2.67, 28.08], [-5.79, 2.68, 27.86], [-2.55, 6.56, 25.66], [-1.78, 1.27, 25.9]], "largest_force_eV_per_A": 0.025}, "notes_on_the_results": {"warnings": ["r²SCAN inverts InSb's bands, at least with spin–orbit coupling, so its shifts are those of its p and s levels at Γ, which were told apart once beforehand. Its edges are less sure for that."]}, "run_times": ["structure search with the learned potential PET-MAD and D3 (132 atoms): 224 s on 16 vCPUs (AMD EPYC).", "r²SCAN+rVV10 potentials and edges of a bulk crystal in our DFT code, 2 runs (2 to 4 atoms): 5 s each on 16 vCPUs (AMD EPYC).", "HSE06 band edges of a bulk crystal in our DFT code, 2 runs (2 to 4 atoms): 6 to 7 s each on 16 vCPUs (AMD EPYC).", "r²SCAN+rVV10 relaxation of a slab in our DFT code, 3 runs (60 to 132 atoms): 37 to 165 s each on 16 vCPUs (AMD EPYC, Intel Xeon).", "r²SCAN+rVV10 single point of a slab in our DFT code, 3 runs (60 to 132 atoms): 45 to 119 s each on 16 vCPUs (AMD EPYC, Intel Xeon)."]}